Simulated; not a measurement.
{"series": "Single impacts of Cl at 5 eV on bare Cu(111), along the normal", "what_changes": "the aim", "about": "These values are gathered from the members' own records, and the series may have further members that aren't given here. A pair of members is compared in the methods that have both. The methods disagree on it if two put it in opposite orders, each by more than any stated margin, and it's otherwise too close to tell if one is within that margin. Signs are counted likewise. A percentage is null where the mean size is within the margin. Agreement between methods doesn't show that they're right.", "quantities": [{"quantity": "the share of its energy that the projectile takes away, in %", "methods_and_checks": ["Each value is from one trajectory of a neutral atom into a slab at rest, by Born–Oppenheimer dynamics in VASP in the functional that is named. It hasn't been checked against measurements. The periodic cells are small, which can change what leaves and the damage. Such cells were tested against much larger ones with Ar, on a learned potential. Where either cell lost an atom off its top, both lost as many in about 70%. The counts of broken bonds differed by 28% of their mean. Bonds are judged by distance."], "members": [{"member": "a point 0.1 Å from the highest Cu atom", "note": "In r²SCAN: The Cl stays, and once relaxed lies 1.9 Å above the host's top, bonded to 3 Cu (2.39 Å). Nothing leaves within 319 fs. Once relaxed, the slab's remaining atoms are within 0.2 Å of their places, and no bond between them is broken or new. Its own record lists a doubt.", "r²SCAN": 0.0}, {"member": "point 1 of an evenly scattered sequence", "note": "In r²SCAN: The Cl stays, and once relaxed lies 1.9 Å above the host's top, bonded to 3 Cu (2.38 to 2.39 Å). Nothing leaves within 495 fs. Once relaxed, the slab's remaining atoms are within 0.2 Å of their places, and no bond between them is broken or new. Its own record lists a doubt.", "r²SCAN": 0.0}]}, {"quantity": "the projectile's greatest depth beneath the host's highest atom, in Å", "methods_and_checks": ["Each value is from one trajectory of a neutral atom into a slab at rest, by Born–Oppenheimer dynamics in VASP in the functional that is named. It hasn't been checked against measurements."], "members": [{"member": "a point 0.1 Å from the highest Cu atom", "note": "Its own record lists a doubt.", "r²SCAN": -1.49}, {"member": "point 1 of an evenly scattered sequence", "note": "Its own record lists a doubt.", "r²SCAN": -1.27}]}, {"quantity": "the greatest kinetic energy of any of the slab's atoms, in eV", "methods_and_checks": ["Each value is from one trajectory of a neutral atom into a slab at rest, by Born–Oppenheimer dynamics in VASP in the functional that is named. It hasn't been checked against measurements."], "members": [{"member": "a point 0.1 Å from the highest Cu atom", "note": "Its own record lists a doubt.", "r²SCAN": 5.92}, {"member": "point 1 of an evenly scattered sequence", "note": "Its own record lists a doubt.", "r²SCAN": 4.53}]}, {"quantity": "the potential energy at the step with the greatest force on the projectile, in eV", "methods_and_checks": ["Single points in VASP on structures from one r²SCAN trajectory for each member, counted from the slab at rest and the projectile far away. All the methods share those structures, and what an impact leaves is partly chance, so their agreement doesn't make a jump between members a trend. No such energy has been checked against a measurement."], "members": [{"member": "a point 0.1 Å from the highest Cu atom", "note": "Its own record lists a doubt.", "r²SCAN": 2.65, "r²SCAN+rVV10": 2.46, "PBEsol": 2.25, "RPBE": 3.48}, {"member": "point 1 of an evenly scattered sequence", "note": "Its own record lists a doubt.", "r²SCAN": 1.47, "r²SCAN+rVV10": 1.28, "PBEsol": 1.04, "RPBE": 2.41}], "agreement": {"margin": 0.2, "all methods": {"on_each_member's_sign": {"agree": 2, "disagree": 0}, "on_each_pair's_order": {"agree": 1, "disagree": 0}}, "r²SCAN+rVV10 against r²SCAN": {"on_each_member's_sign": {"agree": 2, "disagree": 0}, "on_each_pair's_order": {"agree": 1, "disagree": 0}, "mean_difference": -0.19, "mean_absolute_difference_as_percent_of_the_mean_size": 9.2, "mean_absolute_difference_in_changes_between_members_as_percent_of_their_mean_size": 0.0}, "PBEsol against r²SCAN": {"on_each_member's_sign": {"agree": 2, "disagree": 0}, "on_each_pair's_order": {"agree": 1, "disagree": 0}, "mean_difference": -0.415, "mean_absolute_difference_as_percent_of_the_mean_size": 20.1, "mean_absolute_difference_in_changes_between_members_as_percent_of_their_mean_size": 2.5}, "RPBE against r²SCAN": {"on_each_member's_sign": {"agree": 2, "disagree": 0}, "on_each_pair's_order": {"agree": 1, "disagree": 0}, "mean_difference": 0.885, "mean_absolute_difference_as_percent_of_the_mean_size": 43.0, "mean_absolute_difference_in_changes_between_members_as_percent_of_their_mean_size": 9.3}}}, {"quantity": "the lasting energy of the relaxed slab and of all that left it, in eV", "methods_and_checks": ["Single points in VASP on structures from one r²SCAN trajectory for each member, counted from the slab at rest and the projectile far away. All the methods share those structures, and what an impact leaves is partly chance, so their agreement doesn't make a jump between members a trend. No such energy has been checked against a measurement. The periodic cells are small, which can change what leaves and the damage. Such cells were tested against much larger ones with Ar, on a learned potential. Where either cell lost an atom off its top, both lost as many in about 70%. The counts of broken bonds differed by 28% of their mean. Bonds are judged by distance."], "members": [{"member": "a point 0.1 Å from the highest Cu atom", "note": "One k-point couples the damage to its periodic images, so each method's value includes +0.16 eV, by which a shifted 2×2 mesh changes r²SCAN's on the same structures. Its own record lists a doubt.", "r²SCAN": -3.36, "r²SCAN+rVV10": -3.51, "PBEsol": -3.52, "RPBE": -2.84}, {"member": "point 1 of an evenly scattered sequence", "note": "One k-point couples the damage to its periodic images, so each method's value includes +0.16 eV, by which a shifted 2×2 mesh changes r²SCAN's on the same structures. Its own record lists a doubt.", "r²SCAN": -3.36, "r²SCAN+rVV10": -3.51, "PBEsol": -3.52, "RPBE": -2.83}], "agreement": {"margin": 0.3, "all methods": {"on_each_member's_sign": {"agree": 2, "disagree": 0}, "on_each_pair's_order": {"agree": 0, "disagree": 0, "too_close_to_tell": 1}}, "r²SCAN+rVV10 against r²SCAN": {"on_each_member's_sign": {"agree": 2, "disagree": 0}, "on_each_pair's_order": {"agree": 0, "disagree": 0, "too_close_to_tell": 1}, "mean_difference": -0.15, "mean_absolute_difference_as_percent_of_the_mean_size": 4.5, "mean_absolute_difference_in_changes_between_members_as_percent_of_their_mean_size": null}, "PBEsol against r²SCAN": {"on_each_member's_sign": {"agree": 2, "disagree": 0}, "on_each_pair's_order": {"agree": 0, "disagree": 0, "too_close_to_tell": 1}, "mean_difference": -0.16, "mean_absolute_difference_as_percent_of_the_mean_size": 4.8, "mean_absolute_difference_in_changes_between_members_as_percent_of_their_mean_size": null}, "RPBE against r²SCAN": {"on_each_member's_sign": {"agree": 2, "disagree": 0}, "on_each_pair's_order": {"agree": 0, "disagree": 0, "too_close_to_tell": 1}, "mean_difference": 0.525, "mean_absolute_difference_as_percent_of_the_mean_size": 15.6, "mean_absolute_difference_in_changes_between_members_as_percent_of_their_mean_size": null}}}]}